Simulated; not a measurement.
{"series": "Wet etching by F⁻, with 1 further water molecule: Si–OSiH₃, with OH or OSiH₃ on the centre", "what_changes": "the number of OSiH₃ groups on the centre", "about": "These values are gathered from the members' own records, and the series may have further members that aren't given here. A pair of members is compared in the methods that have both. The methods disagree on it if two put it in opposite orders, each by more than any stated margin, and it's otherwise too close to tell if one is within that margin. Signs are counted likewise. A percentage is null where the mean size is within the margin. Agreement between methods doesn't show that they're right.", "quantities": [{"quantity": "the free-energy barrier at 25 °C, in kJ/mol, as the largest rise from the separate reactants, their complex or an intermediate", "methods_and_checks": ["Each cluster is a free molecule, whose name gives the bond that breaks after a dash, or as atoms 1 and 2 of its SMILES, and one step's rate isn't a film's etch rate. The functionals' values are def2-TZVPD single points by PySCF 2.15.1, in SMD water unless another continuum is named, on B3LYP-D4's structures, which a learned potential proposed, and with B3LYP-D4's vibrations. Any CCSD(T) is Psi4 1.11's DLPNO, with MP2's correction to the basis limit and ωB97M-V's solvation. The separate reactants are the cluster alone, and the etchant with its waters, each at 1 mol/L but for water, which is pure. Every method's barrier is along the path whose top is the lowest found by ωB97M-V, though it may start from a minimum beside that path, and every method's highest free energy is on that same path, which needn't be the lowest by the other methods. These calculations missed their check against measurements. ωB97M-V's barriers are 13 kJ/mol (17%) off on average for molecules in water, and order 49 of 53 clearly different pairs rightly, but its differences are about as far off as the measured ones are large. Against films' etch rates it's 27 kJ/mol (30%) off for Si, Ge and their compounds, and 44 (54%) too low for metals' oxides. It orders only 24 of 35 clear pairs of films rightly, and wrongly makes nitride faster than silica in dilute HF, and Ge slower than Si in H₂O₂.", "The continuum alone hydrates a small ion too weakly, so with few waters the separate reactants lie too high, by tens of kJ/mol where there are none, and the levels above them are too low. The barrier can still be much higher, with so little water to carry a proton or hydrate the group that leaves."], "members": [{"member": "Si(OH)₃–OSiH₃", "note": "Associative.", "ωB97M-V": 39.7, "PBE0-D3(BJ)": 43.4, "r²SCAN-D4": 37.0, "LC-ωPBE-D3(BJ)": 45.8, "CCSD(T)": 39.7, "ωB97M-V in C-PCM": 38.4}, {"member": "Si(OSiH₃)(OH)₂–OSiH₃", "note": "Associative.", "ωB97M-V": 45.7, "PBE0-D3(BJ)": 52.8, "r²SCAN-D4": 46.4, "LC-ωPBE-D3(BJ)": 53.9, "CCSD(T)": 46.5, "ωB97M-V in C-PCM": 47.0}], "agreement": {"margin": 4.0, "all methods": {"on_each_member's_sign": {"agree": 2, "disagree": 0}, "on_each_pair's_order": {"agree": 1, "disagree": 0}}, "PBE0-D3(BJ) against ωB97M-V": {"on_each_member's_sign": {"agree": 2, "disagree": 0}, "on_each_pair's_order": {"agree": 1, "disagree": 0}, "mean_difference": 5.4, "mean_absolute_difference_as_percent_of_the_mean_size": 12.6, "mean_absolute_difference_in_changes_between_members_as_percent_of_their_mean_size": 56.7}, "r²SCAN-D4 against ωB97M-V": {"on_each_member's_sign": {"agree": 2, "disagree": 0}, "on_each_pair's_order": {"agree": 1, "disagree": 0}, "mean_difference": -1.0, "mean_absolute_difference_as_percent_of_the_mean_size": 4.0, "mean_absolute_difference_in_changes_between_members_as_percent_of_their_mean_size": 56.7}, "LC-ωPBE-D3(BJ) against ωB97M-V": {"on_each_member's_sign": {"agree": 2, "disagree": 0}, "on_each_pair's_order": {"agree": 1, "disagree": 0}, "mean_difference": 7.15, "mean_absolute_difference_as_percent_of_the_mean_size": 16.7, "mean_absolute_difference_in_changes_between_members_as_percent_of_their_mean_size": 35.0}, "CCSD(T) against ωB97M-V": {"on_each_member's_sign": {"agree": 2, "disagree": 0}, "on_each_pair's_order": {"agree": 1, "disagree": 0}, "mean_difference": 0.4, "mean_absolute_difference_as_percent_of_the_mean_size": 0.9, "mean_absolute_difference_in_changes_between_members_as_percent_of_their_mean_size": 13.3}, "ωB97M-V in C-PCM against ωB97M-V": {"on_each_member's_sign": {"agree": 2, "disagree": 0}, "on_each_pair's_order": {"agree": 1, "disagree": 0}, "mean_difference": 0.0, "mean_absolute_difference_as_percent_of_the_mean_size": 3.0, "mean_absolute_difference_in_changes_between_members_as_percent_of_their_mean_size": 43.3}}}, {"quantity": "the path's highest free energy above the separate reactants at 25 °C, in kJ/mol", "methods_and_checks": ["Each cluster is a free molecule, whose name gives the bond that breaks after a dash, or as atoms 1 and 2 of its SMILES, and one step's rate isn't a film's etch rate. The functionals' values are def2-TZVPD single points by PySCF 2.15.1, in SMD water unless another continuum is named, on B3LYP-D4's structures, which a learned potential proposed, and with B3LYP-D4's vibrations. Any CCSD(T) is Psi4 1.11's DLPNO, with MP2's correction to the basis limit and ωB97M-V's solvation. The separate reactants are the cluster alone, and the etchant with its waters, each at 1 mol/L but for water, which is pure. Every method's barrier is along the path whose top is the lowest found by ωB97M-V, though it may start from a minimum beside that path, and every method's highest free energy is on that same path, which needn't be the lowest by the other methods. These calculations missed their check against measurements. ωB97M-V's barriers are 13 kJ/mol (17%) off on average for molecules in water, and order 49 of 53 clearly different pairs rightly, but its differences are about as far off as the measured ones are large. Against films' etch rates it's 27 kJ/mol (30%) off for Si, Ge and their compounds, and 44 (54%) too low for metals' oxides. It orders only 24 of 35 clear pairs of films rightly, and wrongly makes nitride faster than silica in dilute HF, and Ge slower than Si in H₂O₂.", "The continuum alone hydrates a small ion too weakly, so with few waters the separate reactants lie too high, by tens of kJ/mol where there are none, and the levels above them are too low. The barrier can still be much higher, with so little water to carry a proton or hydrate the group that leaves."], "members": [{"member": "Si(OH)₃–OSiH₃", "ωB97M-V": 20.8, "PBE0-D3(BJ)": 21.8, "r²SCAN-D4": 10.5, "LC-ωPBE-D3(BJ)": 32.3, "CCSD(T)": 18.8, "ωB97M-V in C-PCM": 17.9}, {"member": "Si(OSiH₃)(OH)₂–OSiH₃", "ωB97M-V": 28.8, "PBE0-D3(BJ)": 31.3, "r²SCAN-D4": 19.5, "LC-ωPBE-D3(BJ)": 40.3, "CCSD(T)": 29.8, "ωB97M-V in C-PCM": 26.4}], "agreement": {"margin": 4.0, "all methods": {"on_each_member's_sign": {"agree": 2, "disagree": 0}, "on_each_pair's_order": {"agree": 1, "disagree": 0}}, "PBE0-D3(BJ) against ωB97M-V": {"on_each_member's_sign": {"agree": 2, "disagree": 0}, "on_each_pair's_order": {"agree": 1, "disagree": 0}, "mean_difference": 1.75, "mean_absolute_difference_as_percent_of_the_mean_size": 7.1, "mean_absolute_difference_in_changes_between_members_as_percent_of_their_mean_size": 18.8}, "r²SCAN-D4 against ωB97M-V": {"on_each_member's_sign": {"agree": 2, "disagree": 0}, "on_each_pair's_order": {"agree": 1, "disagree": 0}, "mean_difference": -9.8, "mean_absolute_difference_as_percent_of_the_mean_size": 39.5, "mean_absolute_difference_in_changes_between_members_as_percent_of_their_mean_size": 12.5}, "LC-ωPBE-D3(BJ) against ωB97M-V": {"on_each_member's_sign": {"agree": 2, "disagree": 0}, "on_each_pair's_order": {"agree": 1, "disagree": 0}, "mean_difference": 11.5, "mean_absolute_difference_as_percent_of_the_mean_size": 46.4, "mean_absolute_difference_in_changes_between_members_as_percent_of_their_mean_size": 0.0}, "CCSD(T) against ωB97M-V": {"on_each_member's_sign": {"agree": 2, "disagree": 0}, "on_each_pair's_order": {"agree": 1, "disagree": 0}, "mean_difference": -0.5, "mean_absolute_difference_as_percent_of_the_mean_size": 6.0, "mean_absolute_difference_in_changes_between_members_as_percent_of_their_mean_size": 37.5}, "ωB97M-V in C-PCM against ωB97M-V": {"on_each_member's_sign": {"agree": 2, "disagree": 0}, "on_each_pair's_order": {"agree": 1, "disagree": 0}, "mean_difference": -2.65, "mean_absolute_difference_as_percent_of_the_mean_size": 10.7, "mean_absolute_difference_in_changes_between_members_as_percent_of_their_mean_size": 6.2}}}]}